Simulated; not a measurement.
{"material": "P-3m1 SnSe₂(0001) on R-3m RbNdS₂(10-14)", "family": "junctions of semiconductors and insulators", "design": {"substrate": "RbNdS2", "film": "SnSe2", "fit": 1}, "method": "One abrupt interface between two stoichiometric slabs in vacuum, at 0 K, with the film strained to the substrate. Indices are on the axes of each space group's standard setting. Each crystal was relaxed beforehand in r²SCAN+rVV10 in VASP. The learned potential PET-MAD ranked its faces and endings, and with D3 chose the arrangement, and but for magnetic metals and some other magnets set the film's thinning and inner displacements and each slab's far face, which DFT holds as they are. r²SCAN+rVV10 in our DFT code (PAW, 480 eV, dipole correction) relaxed up to 6 Å on each side of the interface, and the same atoms of each slab alone, for up to three pairs of endings. The values are those of the pair with the highest work of separation less the cost of its two cuts, which is the potential's less what the bare slabs gain in DFT. Band edges are those of the unstrained bulk crystals in HSE06, plus any spin–orbit shift from r²SCAN in VASP, lined up by the atoms' potentials in each slab's middle, and followed to the interface along any field there.", "check_against_measurements": {"summary": "The valence offsets were compared with published measurements on 103 pairs, whatever face was measured, and the conduction offsets on 40, many of them derived from measured gaps. They were 0.91 and 0.93 eV off (root mean square). Half of the valence offsets were within 0.38 eV, but 19 missed by over 1 eV, and the worst by 3.9 eV. Sorted afterwards, those with a face that is said to be made neutral by a partly filled plane, or with a warning of a field, did no better than predicting no change, and those with a gap of over 6 eV were about 1.2 eV off. The work and the dipole are unchecked. About a fifth of the library was added after this comparison: most of its magnets, ordered alloys and semimetals, every crystal of over 24 atoms, and those with Pr, Nd or a noble gas.", "properties": {"valence offset": {"bar": "missed, with a mean error in a change of 0.92 eV, against a bar of 0.35 and 1.76 for predicting no change", "least_change_taken_as_resolved": "0.95 eV"}, "conduction offset": {"bar": "missed, with a mean error in a change of 0.70 eV, against a bar of 0.35 and 1.42 for predicting no change", "least_change_taken_as_resolved": "0.95 eV"}}}, "warnings": ["The 4f electrons of Nd are held in the core, as for a trivalent atom, by pslibrary's PAW files with an added f projector that was set by agreement with VASP.", "In real RbNdS₂, 4f levels can lie inside this gap, which may then be narrower, and neither code has them.", "Nothing tests how far the two crystals would react in time, or whether this interface could be grown. Other faces, endings or oxygen contents can give very different values."], "substrate": {"formula": "RbNdS2", "space_group": "R-3m", "lattice_lengths_A": [4.196, 4.196, 22.913], "face": "(10-14)", "cells_in_the_ending": 1, "outer_planes_before_relaxing": "RbNdS, S at 0.4 Å", "on_the_relaxed_bare_face": "each element's outermost atom lies at a depth of 0.0 Å for Rb, 0.1 Å for S and 0.4 Å for Nd", "hse06_gap_eV": 3.08, "r2scan_rvv10_gap_without_spin_orbit_coupling_eV": 2.53, "spin_orbit_coupling_included": true, "bare_ionisation_energy_eV": 5.21, "bare_electron_affinity_eV": 2.13}, "film": {"formula": "SnSe2", "space_group": "P-3m1", "lattice_lengths_A": [3.835, 3.835, 6.22], "face": "(0001)", "cells_in_the_ending": 1, "outer_planes_before_relaxing": "Se, Sn at 1.6 Å", "on_the_relaxed_bare_face": "each element's outermost atom lies at a depth of 0.0 Å for Se and 1.6 Å for Sn", "note": "The lattice lengths are the unstrained crystal's, and the bare levels the strained film's.", "hse06_gap_eV": 1.27, "r2scan_rvv10_gap_without_spin_orbit_coupling_eV": 0.89, "spin_orbit_coupling_included": true, "bare_ionisation_energy_eV": 6.43, "bare_electron_affinity_eV": 5.17}, "fit": "12 cells of SnSe₂(0001) on 4 of RbNdS₂(10-14), with [5-1-40] along [3-2-1-1], in 151.8 Å² and 240 atoms; the film is strained by +1.1% and −1.7% in the plane and +0.8% along its normal", "values": {"valence_offset_eV": -0.62, "conduction_offset_eV": -2.43, "work_of_separation_J_per_m2": 0.29, "shortest_distance_across_A": 3.41, "interface_dipole_eV": 0.61, "alignment": "staggered (type II), with the lower conduction edge in SnSe₂ and the higher valence edge in RbNdS₂"}, "standard_errors": {}, "definitions": {"valence_offset_eV": "The film's valence edge less the substrate's.", "conduction_offset_eV": "The film's conduction edge less the substrate's.", "work_of_separation_J_per_m2": "The energy to part the interface into two relaxed slabs, with the film still strained.", "shortest_distance_across_A": "The shortest distance between an atom of the substrate and one of the film.", "interface_dipole_eV": "How far joining raises the film's levels against the substrate's, from where a common vacuum level puts them."}, "search": ["the learned potential PET-MAD, with D3's dispersion, relaxed 32 placings, and has a work of separation of 0.45 J/m² for this one", "RbNdS₂ ends, before relaxing and in one cell of its face, in RbNdS, S at 0.4 Å", "SnSe₂ ends, before relaxing and in one cell of its face, in Se, Sn at 1.6 Å", "the potential has no spin, and was given La in place of Nd"], "other_endings": [], "bonding": "shortest distance across 3.41 Å (Se–Rb, the film's atom first); contacts within 1.17 times their covalent radii and 0.7 Å of both atoms' shortest: Se–Rb 4.6 per nm² at 3.41–3.85 Å, Se–Nd 0.7 per nm² at 3.43 Å", "structure": {"cell_A": [[4.196, 9.045, 0.0], [-12.587, 9.045, 0.0], [0.0, 0.0, 56.0]], "symbols": "S Rb Nd S S Rb Nd S S Rb Nd S S Rb Nd S S Rb Nd S S Rb Nd S S Rb Nd S S Rb Nd S S Rb Nd S S Rb Nd S S Rb Nd S S Rb Nd S S Rb Nd S S Rb Nd S S Rb Nd S S Rb Nd S S Rb Nd S S Rb Nd S S Rb Nd S S Rb Nd S S Rb Nd S S Rb Nd S S Rb Nd S S Rb Nd S Se Sn Se Se Sn Se Se Sn Se Se Sn Se Se Sn Se Se Sn Se Se Sn Se Se Sn Se Se Sn Se Se Sn Se Se Sn Se Se Sn Se Se Sn Se Se Sn Se Se Sn Se Se Sn Se Se Sn Se Se Sn Se Se Sn Se Se Sn Se Se Sn Se Se Sn Se Se Sn Se Se Sn Se Se Sn Se Se Sn Se Se Sn Se Se Sn Se Se Sn Se Se Sn Se Se Sn Se Se Sn Se Se Sn Se Se Sn Se Se Sn Se Se Sn Se Se Sn Se Se Sn Se Se Sn Se Se Sn Se Se Sn Se Se Sn Se Se Sn Se Se Sn Se Se Sn Se Se Sn Se Se Sn Se Se Sn Se", "substrate_atoms": 96, "positions_from_the_learned_potential_A": [[-8.39, 10.76, 7.57], [-10.48, 8.16, 7.58], [-6.29, 12.59, 7.88], [-4.19, 14.61, 7.93], [-6.29, 12.76, 10.69], [-4.19, 10.2, 10.83], [-4.2, 14.78, 10.81], [-10.49, 7.67, 11.01], [-8.39, 14.84, 13.75], [-6.29, 12.25, 13.96], [-10.49, 7.73, 13.96], [-4.2, 9.66, 14.17], [-10.49, 7.74, 16.82], [-4.2, 14.2, 17.03], [-4.2, 9.67, 17.03], [-6.29, 11.61, 17.23], [-8.39, 9.69, 19.92], [-6.28, 16.19, 20.15], [-6.29, 11.66, 20.22], [-4.2, 13.64, 20.35], [-6.3, 11.78, 23.02], [-8.39, 9.21, 23.63], [-4.19, 13.79, 23.26], [-6.3, 15.6, 23.29], [-4.19, 10.76, 7.57], [-6.29, 8.16, 7.58], [-2.1, 12.59, 7.88], [-4.19, 5.56, 7.93], [-2.1, 12.76, 10.69], [0.0, 10.2, 10.83], [-4.2, 5.73, 10.81], [-6.29, 7.67, 11.01], [-4.2, 14.84, 13.75], [-2.1, 12.25, 13.96], [-6.29, 7.73, 13.96], [-0.0, 9.66, 14.17], [-6.29, 7.74, 16.82], [-4.2, 5.15, 17.03], [0.0, 9.67, 17.03], [-2.1, 11.61, 17.23], [-4.19, 9.7, 19.92], [-6.29, 7.16, 20.16], [-2.1, 11.67, 20.22], [-4.2, 4.6, 20.33], [-2.09, 11.82, 23.03], [-4.18, 9.21, 23.61], [-4.18, 4.77, 23.24], [-6.28, 6.61, 23.28], [0.0, 1.72, 7.57], [2.1, 8.16, 7.58], [-10.49, 12.59, 7.88], [-8.39, 14.61, 7.93], [-10.49, 12.76, 10.69], [-8.39, 10.2, 10.83], [-8.39, 14.78, 10.81], [2.1, 7.67, 11.01], [0.0, 5.79, 13.75], [-10.49, 12.25, 13.96], [2.1, 7.73, 13.96], [-8.39, 9.66, 14.17], [2.1, 7.74, 16.82], [-8.39, 14.2, 17.03], [-8.39, 9.67, 17.03], [-10.49, 11.61, 17.23], [0.0, 0.65, 19.91], [2.1, 7.15, 20.13], [-10.48, 11.67, 20.2], [-8.39, 13.64, 20.33], [-10.5, 11.79, 23.0], [0.01, 0.12, 23.32], [-8.41, 13.78, 23.25], [2.09, 6.59, 23.28], [0.0, 10.76, 7.57], [-2.09, 8.16, 7.58], [-2.1, 3.55, 7.88], [0.0, 5.56, 7.93], [-2.1, 3.72, 10.69], [0.0, 1.15, 10.83], [-0.0, 5.73, 10.81], [-2.1, 7.67, 11.01], [-4.2, 5.79, 13.75], [-2.1, 3.21, 13.96], [-2.1, 7.73, 13.96], [-0.0, 0.62, 14.17], [-2.1, 7.74, 16.82], [0.0, 5.15, 17.03], [0.0, 0.63, 17.03], [-2.1, 2.57, 17.23], [0.0, 9.7, 19.92], [-2.1, 7.16, 20.13], [-2.1, 2.63, 20.2], [0.0, 4.59, 20.28], [-2.08, 2.75, 23.0], [-0.01, 9.24, 23.4], [0.0, 4.75, 23.19], [-2.08, 6.59, 23.25], [-8.1, 13.03, 48.43], [-10.32, 13.29, 46.86], [-9.39, 11.28, 45.28], [-8.09, 13.06, 42.24], [-10.31, 13.31, 40.66], [-9.38, 11.3, 39.08], [-8.09, 13.06, 35.97], [-10.31, 13.31, 34.39], [-9.38, 11.3, 32.81], [-8.07, 13.07, 29.77], [-10.24, 13.33, 28.18], [-9.33, 11.32, 26.6], [-8.45, 9.27, 48.43], [-10.67, 9.52, 46.86], [-9.74, 7.51, 45.28], [-8.44, 9.29, 42.24], [-10.66, 9.54, 40.66], [-9.73, 7.53, 39.08], [-8.44, 9.29, 35.97], [-10.66, 9.54, 34.39], [-9.73, 7.53, 32.81], [-8.41, 9.34, 29.81], [-10.62, 9.57, 28.26], [-9.7, 7.6, 26.65], [-4.61, 14.54, 48.43], [-6.83, 14.79, 46.86], [-5.9, 12.78, 45.28], [-4.59, 14.57, 42.24], [-6.81, 14.82, 40.66], [-5.88, 12.81, 39.08], [-4.59, 14.57, 35.97], [-6.81, 14.82, 34.39], [-5.88, 12.81, 32.81], [-4.6, 14.6, 29.8], [-6.78, 14.84, 28.23], [-5.84, 12.86, 26.62], [-4.96, 10.77, 48.43], [-7.18, 11.03, 46.86], [-6.25, 9.02, 45.28], [-4.94, 10.8, 42.24], [-7.16, 11.05, 40.66], [-6.23, 9.04, 39.08], [-4.94, 10.8, 35.97], [-7.16, 11.05, 34.39], [-6.23, 9.04, 32.81], [-4.95, 10.82, 29.8], [-7.14, 11.07, 28.21], [-6.22, 9.06, 26.64], [-5.31, 7.01, 48.43], [-7.53, 7.26, 46.86], [-6.6, 5.25, 45.28], [-5.29, 7.03, 42.24], [-7.51, 7.28, 40.66], [-6.58, 5.27, 39.08], [-5.29, 7.03, 35.97], [-7.51, 7.28, 34.39], [-6.58, 5.27, 32.81], [-5.32, 7.04, 29.81], [-7.52, 7.32, 28.25], [-6.61, 5.26, 26.65], [-1.46, 12.28, 48.43], [-3.68, 12.53, 46.86], [-2.75, 10.52, 45.28], [-1.44, 12.31, 42.24], [-3.66, 12.55, 40.66], [-2.74, 10.55, 39.08], [-1.44, 12.31, 35.97], [-3.66, 12.55, 34.39], [-2.74, 10.55, 32.81], [-1.44, 12.31, 29.81], [-3.65, 12.58, 28.26], [-2.74, 10.53, 26.66], [-1.81, 8.51, 48.43], [-4.03, 8.76, 46.86], [-3.1, 6.75, 45.28], [-1.79, 8.54, 42.24], [-4.01, 8.79, 40.66], [-3.09, 6.78, 39.08], [-1.79, 8.54, 35.97], [-4.01, 8.79, 34.39], [-3.09, 6.78, 32.81], [-1.77, 8.53, 29.81], [-4.0, 8.8, 28.28], [-3.14, 6.8, 26.65], [-2.16, 4.74, 48.43], [-4.38, 5.0, 46.86], [-3.45, 2.99, 45.28], [-2.14, 4.77, 42.24], [-4.36, 5.02, 40.66], [-3.43, 3.01, 39.08], [-2.14, 4.77, 35.97], [-4.36, 5.02, 34.39], [-3.43, 3.01, 32.81], [-2.11, 4.78, 29.76], [-4.36, 5.04, 28.26], [-3.47, 3.05, 26.6], [1.69, 10.02, 48.43], [-0.53, 10.27, 46.86], [0.4, 8.26, 45.28], [1.7, 10.04, 42.24], [-0.52, 10.29, 40.66], [0.41, 8.28, 39.08], [1.7, 10.04, 35.97], [-0.52, 10.29, 34.39], [0.41, 8.28, 32.81], [1.72, 10.09, 29.76], [-0.52, 10.31, 28.24], [0.42, 8.32, 26.64], [1.34, 6.25, 48.43], [-0.88, 6.5, 46.86], [0.05, 4.49, 45.28], [1.35, 6.28, 42.24], [-0.87, 6.52, 40.66], [0.06, 4.52, 39.08], [1.35, 6.28, 35.97], [-0.87, 6.52, 34.39], [0.06, 4.52, 32.81], [1.37, 6.28, 29.72], [-0.88, 6.56, 28.19], [0.08, 4.55, 26.57], [0.99, 2.48, 48.43], [-1.23, 2.74, 46.86], [-0.3, 0.72, 45.28], [1.0, 2.51, 42.24], [-1.22, 2.76, 40.66], [-0.29, 0.75, 39.08], [1.0, 2.51, 35.97], [-1.22, 2.76, 34.39], [-0.29, 0.75, 32.81], [1.01, 2.56, 29.73], [-1.21, 2.79, 28.17], [-0.26, 0.78, 26.63], [-7.75, 16.8, 48.43], [2.61, 8.01, 46.86], [-9.04, 15.05, 45.28], [-7.74, 16.83, 42.24], [2.63, 8.03, 40.66], [-9.03, 15.07, 39.08], [-7.74, 16.83, 35.97], [2.63, 8.03, 34.39], [-9.03, 15.07, 32.81], [-7.75, 16.85, 29.78], [2.65, 8.08, 28.22], [-8.95, 15.09, 26.6]], "relaxed_positions_A": [[-8.39, 10.76, 7.57], [-10.48, 8.16, 7.58], [-6.29, 12.59, 7.88], [-4.19, 14.61, 7.93], [-6.29, 12.76, 10.69], [-4.19, 10.2, 10.83], [-4.2, 14.78, 10.81], [-10.49, 7.67, 11.01], [-8.39, 14.84, 13.75], [-6.29, 12.25, 13.96], [-10.49, 7.73, 13.96], [-4.2, 9.66, 14.17], [-10.49, 7.74, 16.82], [-4.2, 14.2, 17.03], [-4.2, 9.67, 17.03], [-6.29, 11.61, 17.23], [-8.39, 9.7, 19.92], [-6.28, 16.19, 20.11], [-6.3, 11.6, 20.13], [-4.2, 13.59, 20.29], [-6.3, 11.73, 22.97], [-8.38, 9.16, 23.48], [-4.19, 13.7, 23.03], [-6.3, 15.51, 23.35], [-4.19, 10.76, 7.57], [-6.29, 8.16, 7.58], [-2.1, 12.59, 7.88], [-4.19, 5.56, 7.93], [-2.1, 12.76, 10.69], [0.0, 10.2, 10.83], [-4.2, 5.73, 10.81], [-6.29, 7.67, 11.01], [-4.2, 14.84, 13.75], [-2.1, 12.25, 13.96], [-6.29, 7.73, 13.96], [0.0, 9.66, 14.17], [-6.29, 7.74, 16.82], [-4.2, 5.15, 17.03], [0.0, 9.67, 17.03], [-2.1, 11.61, 17.23], [-4.19, 9.7, 19.92], [-6.29, 7.16, 20.12], [-2.1, 11.61, 20.13], [-4.2, 4.54, 20.28], [-2.09, 11.76, 22.98], [-4.19, 9.15, 23.47], [-4.18, 4.65, 23.02], [-6.27, 6.5, 23.33], [0.0, 1.72, 7.57], [2.1, 8.16, 7.58], [-10.49, 12.59, 7.88], [-8.39, 14.61, 7.93], [-10.49, 12.76, 10.69], [-8.39, 10.2, 10.83], [-8.39, 14.78, 10.81], [2.1, 7.67, 11.01], [0.0, 5.79, 13.75], [-10.49, 12.25, 13.96], [2.1, 7.73, 13.96], [-8.39, 9.66, 14.17], [2.1, 7.74, 16.82], [-8.39, 14.2, 17.03], [-8.39, 9.67, 17.03], [-10.49, 11.61, 17.23], [0.0, 0.65, 19.91], [2.09, 7.14, 20.1], [-10.49, 11.62, 20.12], [-8.39, 13.59, 20.29], [-10.5, 11.73, 22.97], [0.01, 0.06, 23.23], [-8.4, 13.69, 23.04], [2.08, 6.49, 23.34], [0.0, 10.76, 7.57], [-2.09, 8.16, 7.58], [-2.1, 3.55, 7.88], [0.0, 5.56, 7.93], [-2.1, 3.72, 10.69], [0.0, 1.15, 10.83], [-0.0, 5.73, 10.81], [-2.1, 7.67, 11.01], [-4.2, 5.79, 13.75], [-2.1, 3.21, 13.96], [-2.1, 7.73, 13.96], [0.0, 0.62, 14.17], [-2.1, 7.74, 16.82], [0.0, 5.15, 17.03], [0.0, 0.63, 17.03], [-2.1, 2.57, 17.23], [0.0, 9.71, 19.91], [-2.1, 7.15, 20.11], [-2.09, 2.58, 20.12], [0.0, 4.54, 20.27], [-2.09, 2.68, 22.95], [-0.02, 9.17, 23.28], [-0.0, 4.64, 23.04], [-2.08, 6.48, 23.32], [-8.09, 13.05, 48.42], [-10.31, 13.3, 46.85], [-9.38, 11.29, 45.27], [-8.08, 13.08, 42.23], [-10.3, 13.32, 40.65], [-9.37, 11.31, 39.07], [-8.08, 13.08, 35.96], [-10.3, 13.32, 34.38], [-9.37, 11.31, 32.8], [-8.1, 13.07, 29.71], [-10.26, 13.33, 28.07], [-9.32, 11.3, 26.54], [-8.44, 9.28, 48.42], [-10.66, 9.53, 46.85], [-9.73, 7.52, 45.27], [-8.43, 9.31, 42.23], [-10.65, 9.56, 40.65], [-9.72, 7.55, 39.07], [-8.43, 9.31, 35.96], [-10.65, 9.56, 34.38], [-9.72, 7.55, 32.8], [-8.41, 9.32, 29.77], [-10.61, 9.55, 28.18], [-9.68, 7.6, 26.57], [-4.6, 14.56, 48.42], [-6.82, 14.81, 46.85], [-5.89, 12.8, 45.27], [-4.58, 14.58, 42.23], [-6.8, 14.83, 40.65], [-5.87, 12.82, 39.07], [-4.58, 14.58, 35.96], [-6.8, 14.83, 34.38], [-5.87, 12.82, 32.8], [-4.63, 14.6, 29.76], [-6.8, 14.82, 28.12], [-5.83, 12.82, 26.56], [-4.95, 10.79, 48.42], [-7.17, 11.04, 46.85], [-6.24, 9.03, 45.27], [-4.93, 10.81, 42.23], [-7.15, 11.06, 40.65], [-6.22, 9.05, 39.07], [-4.93, 10.81, 35.96], [-7.15, 11.06, 34.38], [-6.22, 9.05, 32.8], [-4.94, 10.82, 29.76], [-7.14, 11.07, 28.15], [-6.21, 9.06, 26.59], [-5.3, 7.02, 48.42], [-7.52, 7.27, 46.85], [-6.59, 5.26, 45.27], [-5.28, 7.05, 42.23], [-7.5, 7.29, 40.65], [-6.57, 5.28, 39.07], [-5.28, 7.05, 35.96], [-7.5, 7.29, 34.38], [-6.57, 5.28, 32.8], [-5.33, 7.03, 29.77], [-7.52, 7.3, 28.17], [-6.61, 5.25, 26.58], [-1.45, 12.3, 48.42], [-3.67, 12.55, 46.85], [-2.74, 10.54, 45.27], [-1.44, 12.32, 42.23], [-3.66, 12.57, 40.65], [-2.73, 10.56, 39.07], [-1.44, 12.32, 35.96], [-3.66, 12.57, 34.38], [-2.73, 10.56, 32.8], [-1.42, 12.3, 29.77], [-3.65, 12.58, 28.21], [-2.73, 10.54, 26.6], [-1.8, 8.53, 48.42], [-4.02, 8.78, 46.85], [-3.09, 6.77, 45.27], [-1.79, 8.55, 42.23], [-4.0, 8.8, 40.65], [-3.08, 6.79, 39.07], [-1.79, 8.55, 35.96], [-4.0, 8.8, 34.38], [-3.08, 6.79, 32.8], [-1.76, 8.51, 29.74], [-4.0, 8.79, 28.21], [-3.14, 6.81, 26.56], [-2.15, 4.76, 48.42], [-4.37, 5.01, 46.85], [-3.44, 3.0, 45.27], [-2.14, 4.78, 42.23], [-4.35, 5.03, 40.65], [-3.43, 3.02, 39.07], [-2.14, 4.78, 35.96], [-4.35, 5.03, 34.38], [-3.43, 3.02, 32.8], [-2.11, 4.78, 29.68], [-4.37, 5.04, 28.17], [-3.47, 3.06, 26.53], [1.7, 10.04, 48.42], [-0.52, 10.29, 46.85], [0.41, 8.28, 45.27], [1.71, 10.06, 42.23], [-0.51, 10.31, 40.65], [0.42, 8.3, 39.07], [1.71, 10.06, 35.96], [-0.51, 10.31, 34.38], [0.42, 8.3, 32.8], [1.73, 10.08, 29.68], [-0.51, 10.31, 28.16], [0.44, 8.32, 26.56], [1.35, 6.27, 48.42], [-0.87, 6.52, 46.85], [0.06, 4.51, 45.27], [1.36, 6.29, 42.23], [-0.86, 6.54, 40.65], [0.07, 4.53, 39.07], [1.36, 6.29, 35.96], [-0.86, 6.54, 34.38], [0.07, 4.53, 32.8], [1.35, 6.27, 29.64], [-0.88, 6.55, 28.08], [0.09, 4.54, 26.47], [1.0, 2.5, 48.42], [-1.22, 2.75, 46.85], [-0.29, 0.74, 45.27], [1.01, 2.52, 42.23], [-1.21, 2.77, 40.65], [-0.28, 0.76, 39.07], [1.01, 2.52, 35.96], [-1.21, 2.77, 34.38], [-0.28, 0.76, 32.8], [1.0, 2.56, 29.66], [-1.21, 2.79, 28.07], [-0.25, 0.76, 26.56], [-7.74, 16.82, 48.42], [2.62, 8.03, 46.85], [-9.03, 15.06, 45.27], [-7.73, 16.84, 42.23], [2.64, 8.05, 40.65], [-9.02, 15.08, 39.07], [-7.73, 16.84, 35.96], [2.64, 8.05, 34.38], [-9.02, 15.08, 32.8], [-7.75, 16.83, 29.72], [2.66, 8.05, 28.12], [-8.94, 15.07, 26.5]], "largest_force_eV_per_A": 0.031}, "run_times": ["structure search with the learned potential PET-MAD and D3 (240 atoms): 592 s on 16 vCPUs (AMD EPYC).", "r²SCAN+rVV10 potentials and edges of a bulk crystal in our DFT code, 2 runs (3 to 4 atoms): 5 to 6 s each on 16 vCPUs (AMD EPYC, Intel Xeon).", "HSE06 band edges of a bulk crystal in our DFT code (4 atoms): 14 s on 16 vCPUs (AMD EPYC).", "HSE06 band edges of a bulk crystal in our DFT code (3 atoms): 6 s on 16 vCPUs (AMD EPYC).", "r²SCAN+rVV10 relaxation of a slab in our DFT code, 3 runs (96 to 240 atoms): 154 to 2,149 s each on 16 vCPUs (Intel Xeon).", "r²SCAN+rVV10 single point of a slab in our DFT code, 3 runs (96 to 240 atoms): 59 to 746 s each on 16 vCPUs (Intel Xeon)."]}